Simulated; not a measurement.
{"series": "Adsorption of O2 on hydroxylated (0001) faces of semiconductors", "what_changes": "the compound", "about": "These values are gathered from the members' own records, and the series may have further members that aren't given here. A pair of members is compared in the methods that have both. The methods disagree on it if two put it in opposite orders, each by more than any stated margin, and it's otherwise too close to tell if one is within that margin. Signs are counted likewise. A percentage is null where the mean size is within the margin. Agreement between methods doesn't show that they're right.", "quantities": [{"quantity": "adsorption energy, in eV", "methods_and_checks": ["Plane-wave PAW DFT, with one adsorbate in a periodic slab's cell. A learned potential proposed the poses, r²SCAN+rVV10 relaxed the best, and the other functionals took its lowest structure, which they relaxed again on metals and left as it was elsewhere, so another form may be lower in them. Each value is for the lowest structure found in which the adsorbate stays whole, counted from the clean slab and the free adsorbate, and is negative for binding. A member that reacted in every start, or in effect in its lowest structure, is missing. Reactions weren't searched for and no barrier was calculated, so a member with no remark on a lower product may be only metastable too. Members can also differ in their cell, as each one's coverage shows, and unlike surfaces in their slab's thickness and in how fully they're ended."], "members": [{"member": "4H-SiC(0001), with one OH on each top Si atom", "note": "1.0 per nm²; no bond to the surface; its class is unchecked against measurements", "r²SCAN+rVV10": -0.13, "rev-vdW-DF2": -0.09, "RPBE-D3": -0.09, "HSE06-D3": -0.09, "ωB97M-V": -0.12}, {"member": "GaN(0001), with OH on three in four of the top Ga atoms and H₂O on the rest", "note": "1.0 per nm²; no bond to the surface; counted from a metastable form of the clean slab; its class is unchecked against measurements", "r²SCAN+rVV10": -0.13, "rev-vdW-DF2": -0.09, "RPBE-D3": -0.1, "HSE06-D3": -0.1, "ωB97M-V": -0.11}, {"member": "hydroxylated wurtzite ZnO(0001), with 5.6 bridging OH per nm²", "note": "0.9 per nm²; no bond to the surface; its class is unchecked against measurements", "r²SCAN+rVV10": -0.22, "rev-vdW-DF2": -0.14, "RPBE-D3": -0.16, "HSE06-D3": -0.09, "ωB97M-V": -0.15}], "agreement": {"margin": 0.05, "all methods": {"on_each_member's_sign": {"agree": 3, "disagree": 0}, "on_each_pair's_order": {"agree": 0, "disagree": 0, "too_close_to_tell": 3}}, "rev-vdW-DF2 against r²SCAN+rVV10": {"on_each_member's_sign": {"agree": 3, "disagree": 0}, "on_each_pair's_order": {"agree": 0, "disagree": 0, "too_close_to_tell": 3}, "mean_difference": 0.0533, "mean_absolute_difference_as_percent_of_the_mean_size": 33.3, "mean_absolute_difference_in_changes_between_members_as_percent_of_their_mean_size": 44.4}, "RPBE-D3 against r²SCAN+rVV10": {"on_each_member's_sign": {"agree": 3, "disagree": 0}, "on_each_pair's_order": {"agree": 2, "disagree": 0, "too_close_to_tell": 1}, "mean_difference": 0.0433, "mean_absolute_difference_as_percent_of_the_mean_size": 27.1, "mean_absolute_difference_in_changes_between_members_as_percent_of_their_mean_size": 33.3}, "HSE06-D3 against r²SCAN+rVV10": {"on_each_member's_sign": {"agree": 3, "disagree": 0}, "on_each_pair's_order": {"agree": 0, "disagree": 0, "too_close_to_tell": 3}, "mean_difference": 0.0667, "mean_absolute_difference_as_percent_of_the_mean_size": 41.7, "mean_absolute_difference_in_changes_between_members_as_percent_of_their_mean_size": 111.1}, "ωB97M-V against r²SCAN+rVV10": {"on_each_member's_sign": {"agree": 3, "disagree": 0}, "on_each_pair's_order": {"agree": 0, "disagree": 0, "too_close_to_tell": 3}, "mean_difference": 0.0333, "mean_absolute_difference_as_percent_of_the_mean_size": 20.8, "mean_absolute_difference_in_changes_between_members_as_percent_of_their_mean_size": 66.7}}}]}